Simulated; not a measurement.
{"series": "Ordered monolayers: R = 1H,1H,2H,2H-perfluorodecyl; R–SO₃H → RSO₃* + ½ H₂", "what_changes": "the face", "about": "These values are gathered from the members' own records, and the series may have further members that aren't given here. A pair of members is compared in the methods that have both. The methods disagree on it if two put it in opposite orders, each by more than any stated margin, and it's otherwise too close to tell if one is within that margin. Signs are counted likewise. A percentage is null where the mean size is within the margin. Agreement between methods doesn't show that they're right.", "quantities": [{"quantity": "the energy of the equation, per molecule, in eV", "methods_and_checks": ["Plane-wave PAW DFT in VASP 6.6.1, at 0 K with no vibrations. rev-vdW-DF2 relaxed the structures, and r²SCAN+rVV10, optB88-vdW and BEEF-vdW are single points on those. Each member's value is that of its density nearest to close packing, of up to three, leaving out any so crowded that a sparser layer is over 0.1 eV lower per molecule and lower even per area, and if possible any with an unbound molecule. Its note gives that density, which also moves its values. These calculations missed our marks against measured monolayers, as their changes of work function are off by 69 to 87%, mostly too negative, and their energies are unchecked. A second, harder search of 55 random layers found a packing over 0.1 eV lower for 3 of them, by up to 0.3 eV (16%). It moved their changes of work function, which depend strongly on the packing, by about 0.14 eV (12%) on average, and by up to 1.6 eV."], "members": [{"member": "bare Ag(111)", "note": "At 3.47 molecules per nm².", "rev-vdW-DF2": -1.54, "r²SCAN+rVV10": -2.08, "optB88-vdW": -2.2, "BEEF-vdW": -1.51}, {"member": "bare Al(111)", "note": "At 3.63 molecules per nm². This slab is thin: in single points with six more planes, three layers bound 0.05 to 0.14 eV (3 to 4%) more weakly, and their changes of work function were up to 0.1 eV (8%) more negative.", "rev-vdW-DF2": -2.8, "r²SCAN+rVV10": -3.03, "optB88-vdW": -3.5, "BEEF-vdW": -2.86}, {"member": "bare Au(111)", "note": "At 3.43 molecules per nm².", "rev-vdW-DF2": -0.83, "r²SCAN+rVV10": -1.2, "optB88-vdW": -1.44, "BEEF-vdW": -0.79}, {"member": "bare Co(0001)", "note": "At 3.17 molecules per nm².", "rev-vdW-DF2": -1.98, "r²SCAN+rVV10": -2.36, "optB88-vdW": -2.56, "BEEF-vdW": -1.78}, {"member": "bare Cu(100)", "note": "At 3.16 molecules per nm².", "rev-vdW-DF2": -1.97, "r²SCAN+rVV10": -2.53, "optB88-vdW": -2.6, "BEEF-vdW": -1.88}, {"member": "bare Cu(111)", "note": "At 3.04 molecules per nm².", "rev-vdW-DF2": -1.6, "r²SCAN+rVV10": -2.1, "optB88-vdW": -2.19, "BEEF-vdW": -1.53}, {"member": "bare Ir(111)", "note": "At 3.14 molecules per nm². ", "rev-vdW-DF2": -1.67, "r²SCAN+rVV10": -2.11, "optB88-vdW": -2.21, "BEEF-vdW": -1.43}, {"member": "bare Mo(110)", "note": "At 3.58 molecules per nm².", "rev-vdW-DF2": -3.12, "r²SCAN+rVV10": -3.44, "optB88-vdW": -3.74, "BEEF-vdW": -3.07}, {"member": "bare Ni(111)", "note": "At 3.21 molecules per nm².", "rev-vdW-DF2": -1.75, "r²SCAN+rVV10": -2.38, "optB88-vdW": -2.41, "BEEF-vdW": -1.69}, {"member": "bare NiAl(110)", "note": "At 3.46 molecules per nm².", "rev-vdW-DF2": -2.43, "r²SCAN+rVV10": -2.65, "optB88-vdW": -3.12, "BEEF-vdW": -2.45}, {"member": "bare Pt(111)", "note": "At 3.00 molecules per nm².", "rev-vdW-DF2": -1.03, "r²SCAN+rVV10": -1.51, "optB88-vdW": -1.64, "BEEF-vdW": -0.8}, {"member": "bare Rh(111)", "note": "At 3.22 molecules per nm².", "rev-vdW-DF2": -1.88, "r²SCAN+rVV10": -2.37, "optB88-vdW": -2.46, "BEEF-vdW": -1.68}, {"member": "bare Ru(0001)", "note": "At 3.17 molecules per nm².", "rev-vdW-DF2": -2.47, "r²SCAN+rVV10": -2.96, "optB88-vdW": -2.99, "BEEF-vdW": -2.24}, {"member": "bare RuAl(110)", "note": "At 3.19 molecules per nm².", "rev-vdW-DF2": -2.37, "r²SCAN+rVV10": -2.63, "optB88-vdW": -2.95, "BEEF-vdW": -2.28}, {"member": "bare Ta(110)", "note": "At 3.26 molecules per nm².", "rev-vdW-DF2": -3.23, "r²SCAN+rVV10": -3.66, "optB88-vdW": -3.83, "BEEF-vdW": -3.2}, {"member": "bare TiN(100)", "note": "At 3.20 molecules per nm².", "rev-vdW-DF2": -3.32, "r²SCAN+rVV10": -3.83, "optB88-vdW": -4.02, "BEEF-vdW": -3.29}, {"member": "bare W(110)", "note": "At 3.54 molecules per nm².", "rev-vdW-DF2": -3.03, "r²SCAN+rVV10": -3.47, "optB88-vdW": -3.61, "BEEF-vdW": -2.83}], "agreement": {"margin": 0.1, "all methods": {"on_each_member's_sign": {"agree": 17, "disagree": 0}, "on_each_pair's_order": {"agree": 117, "disagree": 1, "too_close_to_tell": 18}}, "r²SCAN+rVV10 against rev-vdW-DF2": {"on_each_member's_sign": {"agree": 17, "disagree": 0}, "on_each_pair's_order": {"agree": 120, "disagree": 0, "too_close_to_tell": 16}, "mean_difference": -0.429, "mean_absolute_difference_as_percent_of_the_mean_size": 19.7, "mean_absolute_difference_in_changes_between_members_as_percent_of_their_mean_size": 15.4}, "optB88-vdW against rev-vdW-DF2": {"on_each_member's_sign": {"agree": 17, "disagree": 0}, "on_each_pair's_order": {"agree": 122, "disagree": 0, "too_close_to_tell": 14}, "mean_difference": -0.615, "mean_absolute_difference_as_percent_of_the_mean_size": 28.2, "mean_absolute_difference_in_changes_between_members_as_percent_of_their_mean_size": 6.9}, "BEEF-vdW against rev-vdW-DF2": {"on_each_member's_sign": {"agree": 17, "disagree": 0}, "on_each_pair's_order": {"agree": 120, "disagree": 0, "too_close_to_tell": 16}, "mean_difference": 0.101, "mean_absolute_difference_as_percent_of_the_mean_size": 5.1, "mean_absolute_difference_in_changes_between_members_as_percent_of_their_mean_size": 12.4}}}, {"quantity": "the change of work function, in eV", "methods_and_checks": ["Plane-wave PAW DFT in VASP 6.6.1, at 0 K with no vibrations. rev-vdW-DF2 relaxed the structures, and r²SCAN+rVV10, optB88-vdW and BEEF-vdW are single points on those. Each member's value is that of its density nearest to close packing, of up to three, leaving out any so crowded that a sparser layer is over 0.1 eV lower per molecule and lower even per area, and if possible any with an unbound molecule. Its note gives that density, which also moves its values. These calculations missed our marks against measured monolayers, as their changes of work function are off by 69 to 87%, mostly too negative, and their energies are unchecked. A second, harder search of 55 random layers found a packing over 0.1 eV lower for 3 of them, by up to 0.3 eV (16%). It moved their changes of work function, which depend strongly on the packing, by about 0.14 eV (12%) on average, and by up to 1.6 eV."], "members": [{"member": "bare Ag(111)", "note": "At 3.47 molecules per nm².", "rev-vdW-DF2": 0.95, "r²SCAN+rVV10": 1.01, "optB88-vdW": 0.99, "BEEF-vdW": 1.2}, {"member": "bare Al(111)", "note": "At 3.63 molecules per nm². This slab is thin: in single points with six more planes, three layers bound 0.05 to 0.14 eV (3 to 4%) more weakly, and their changes of work function were up to 0.1 eV (8%) more negative.", "rev-vdW-DF2": 0.73, "r²SCAN+rVV10": 0.69, "optB88-vdW": 0.78, "BEEF-vdW": 0.84}, {"member": "bare Au(111)", "note": "At 3.43 molecules per nm².", "rev-vdW-DF2": 1.28, "r²SCAN+rVV10": 1.42, "optB88-vdW": 1.33, "BEEF-vdW": 1.53}, {"member": "bare Co(0001)", "note": "At 3.17 molecules per nm².", "rev-vdW-DF2": -0.55, "r²SCAN+rVV10": -0.59, "optB88-vdW": -0.5, "BEEF-vdW": -0.35}, {"member": "bare Cu(100)", "note": "At 3.16 molecules per nm².", "rev-vdW-DF2": -0.06, "r²SCAN+rVV10": -0.1, "optB88-vdW": -0.06, "BEEF-vdW": 0.13}, {"member": "bare Cu(111)", "note": "At 3.04 molecules per nm².", "rev-vdW-DF2": -0.01, "r²SCAN+rVV10": -0.06, "optB88-vdW": 0.01, "BEEF-vdW": 0.16}, {"member": "bare Ir(111)", "note": "At 3.14 molecules per nm². ", "rev-vdW-DF2": -0.15, "r²SCAN+rVV10": -0.11, "optB88-vdW": -0.09, "BEEF-vdW": 0.03}, {"member": "bare Mo(110)", "note": "At 3.58 molecules per nm².", "rev-vdW-DF2": -0.08, "r²SCAN+rVV10": -0.15, "optB88-vdW": -0.05, "BEEF-vdW": 0.09}, {"member": "bare Ni(111)", "note": "At 3.21 molecules per nm².", "rev-vdW-DF2": 0.75, "r²SCAN+rVV10": 0.82, "optB88-vdW": 0.81, "BEEF-vdW": 0.94}, {"member": "bare NiAl(110)", "note": "At 3.46 molecules per nm².", "rev-vdW-DF2": 0.55, "r²SCAN+rVV10": 0.48, "optB88-vdW": 0.57, "BEEF-vdW": 0.65}, {"member": "bare Pt(111)", "note": "At 3.00 molecules per nm².", "rev-vdW-DF2": -0.23, "r²SCAN+rVV10": -0.18, "optB88-vdW": -0.18, "BEEF-vdW": -0.02}, {"member": "bare Rh(111)", "note": "At 3.22 molecules per nm².", "rev-vdW-DF2": 0.47, "r²SCAN+rVV10": 0.56, "optB88-vdW": 0.52, "BEEF-vdW": 0.69}, {"member": "bare Ru(0001)", "note": "At 3.17 molecules per nm².", "rev-vdW-DF2": -0.83, "r²SCAN+rVV10": -0.83, "optB88-vdW": -0.79, "BEEF-vdW": -0.6}, {"member": "bare RuAl(110)", "note": "At 3.19 molecules per nm².", "rev-vdW-DF2": 0.48, "r²SCAN+rVV10": 0.51, "optB88-vdW": 0.52, "BEEF-vdW": 0.64}, {"member": "bare Ta(110)", "note": "At 3.26 molecules per nm².", "rev-vdW-DF2": -1.34, "r²SCAN+rVV10": -1.56, "optB88-vdW": -1.32, "BEEF-vdW": -1.23}, {"member": "bare TiN(100)", "note": "At 3.20 molecules per nm².", "rev-vdW-DF2": 2.14, "r²SCAN+rVV10": 2.3, "optB88-vdW": 2.18, "BEEF-vdW": 2.29}, {"member": "bare W(110)", "note": "At 3.54 molecules per nm².", "rev-vdW-DF2": -1.2, "r²SCAN+rVV10": -1.35, "optB88-vdW": -1.15, "BEEF-vdW": -1.05}], "agreement": {"margin": 0.3, "all methods": {"on_each_member's_sign": {"agree": 12, "disagree": 0, "too_close_to_tell": 5}, "on_each_pair's_order": {"agree": 112, "disagree": 0, "too_close_to_tell": 24}}, "r²SCAN+rVV10 against rev-vdW-DF2": {"on_each_member's_sign": {"agree": 12, "disagree": 0, "too_close_to_tell": 5}, "on_each_pair's_order": {"agree": 112, "disagree": 0, "too_close_to_tell": 24}, "mean_difference": -0.00235, "mean_absolute_difference_as_percent_of_the_mean_size": 11.2, "mean_absolute_difference_in_changes_between_members_as_percent_of_their_mean_size": 11.0}, "optB88-vdW against rev-vdW-DF2": {"on_each_member's_sign": {"agree": 12, "disagree": 0, "too_close_to_tell": 5}, "on_each_pair's_order": {"agree": 112, "disagree": 0, "too_close_to_tell": 24}, "mean_difference": 0.0394, "mean_absolute_difference_as_percent_of_the_mean_size": 5.7, "mean_absolute_difference_in_changes_between_members_as_percent_of_their_mean_size": 1.8}, "BEEF-vdW against rev-vdW-DF2": {"on_each_member's_sign": {"agree": 12, "disagree": 0, "too_close_to_tell": 5}, "on_each_pair's_order": {"agree": 112, "disagree": 0, "too_close_to_tell": 24}, "mean_difference": 0.179, "mean_absolute_difference_as_percent_of_the_mean_size": 25.8, "mean_absolute_difference_in_changes_between_members_as_percent_of_their_mean_size": 5.2}}}]}